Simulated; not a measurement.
{"formula": "Cm2Sb", "space_group": "I4/mmm", "property": "plasma frequency and Fermi velocity", "method": {"name": "r²SCAN+rVV10", "program": "The DFT code and BoltzTraP2 26.3.1", "known_error": "In our tests on 28 metals, its plasma frequencies missed the measured ones by 13% in the median and were mostly too high, most of all in the magnets Fe and FeSn, at 1.7 and 2.6 times the measured."}, "notes": ["BoltzTraP2 interpolated the bands from 712 irreducible k-points. The sums over the Fermi surface are at 300 K, without spin–orbit coupling. The plasma frequency is Drude's, unscreened. All electrons are taken to have one mean free path λ, which isn't calculated. Correlations that make electrons heavier are left out.", "In reality an actinide's 5f bands are much changed by spin–orbit coupling and by correlation, which are left out, so these figures are only a rough guide wherever those bands reach the Fermi level.", "These are the figures of the magnetic order that is given, and can change much with that order.", "The remaining notes are on the crystal's structure and ground state.", "Nearly all the compounds of Cm from which the hull is built are copies of like elements' compounds, so a missing competing phase is likelier than usual."], "caution": "The crystal's structure or ground state is in some doubt; see the notes after the results.", "values": {"plasma_frequency_eV": 3.23, "rms_fermi_velocity_1e5_m_per_s": 4.3, "resistivity_times_mean_free_path_1e-16_ohm_m2": 22.7, "lowest_plasma_frequency_eV": 2.39, "highest_plasma_frequency_eV": 3.57, "resistivity_times_mean_free_path_along_best_axis_1e-16_ohm_m2": 19.0, "resistivity_times_mean_free_path_along_worst_axis_1e-16_ohm_m2": 37.2, "spin_polarisation_of_current_percent": 61}, "structure": {"cell": {"a": 4.515, "c": 17.225}, "sites": [["Cm", "4c", 0, 0.5, 0], ["Cm", "4e", 0, 0, 0.1783], ["Sb", "4e", 0, 0, 0.3625]], "relaxed_in": "r²SCAN+rVV10", "starting_structure": "a guess, made by putting other elements into another crystal's structure, with its cell estimated from like compounds, by learned potentials and a fit to DFT's volumes"}, "ground_state": {"method": "r²SCAN+rVV10", "program": "dft", "energy_above_hull_meV_per_atom": 0, "magnetic_order": "ferromagnetic"}, "notes_on_the_results": {"notes": ["The plasma frequency is 3.57 eV in the ab plane and 2.39 along c, with a root mean square of 3.23.", "The resistivity times λ is 19.0 × 10⁻¹⁶ Ω m² in the ab plane and 37.2 along c, with a harmonic mean of 22.7.", "The mean plasma frequency is 2.90 eV for the majority spin and 1.43 eV for the minority spin, which add in squares. In these sums the two spins have 0.37 and 0.26 states per eV and atom, with root-mean-square velocities of 5.01 and 2.97 × 10⁵ m/s. With one relaxation time, the current's spin polarisation is 61%, in favour of the majority spin.", "The remaining notes are on the crystal's structure and ground state.", "r²SCAN+rVV10 can choose the wrong magnetic order in a metal."]}, "run_times": {"this_property": ["r²SCAN+rVV10 single point with band energies, 8 runs (6 atoms, 512 k-points, spin-polarised): from 16 s (bands at 48 k-points) to 56 s (bands at 108 k-points) on 16 vCPUs, summing to 5.1 min.", "BoltzTraP2, band interpolation and Boltzmann transport, 4 runs (6 atoms): from 6 s (8 bands, 48 irreducible k-points) to 10 s (9 bands, 712 irreducible k-points) on 4 vCPUs (AMD EPYC), summing to 30 s.", "Together these used 84 vCPU-minutes."]}}